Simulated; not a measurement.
{"material": "Pnma LaInO₃(100) on P2₁/c XeF₄(10-2)", "family": "junctions of semiconductors and insulators", "design": {"substrate": "XeF4", "film": "LaInO3", "fit": 1}, "method": "One abrupt interface between two stoichiometric slabs in vacuum, at 0 K, with the film strained to the substrate. Indices are on the axes of each space group's standard setting. Each crystal was relaxed beforehand in r²SCAN+rVV10 in VASP. The learned potential PET-MAD ranked its faces and endings, and with D3 chose the arrangement, and but for magnetic metals and some other magnets set the film's thinning and inner displacements and each slab's far face, which DFT holds as they are. r²SCAN+rVV10 in our DFT code (PAW, 480 eV, dipole correction) relaxed up to 6 Å on each side of the interface, and the same atoms of each slab alone, for up to three pairs of endings. The values are those of the pair with the highest work of separation less the cost of its two cuts, which is the potential's less what the bare slabs gain in DFT. Band edges are those of the unstrained bulk crystals in HSE06, plus any spin–orbit shift from r²SCAN in VASP, lined up by the atoms' potentials in each slab's middle, and followed to the interface along any field there.", "check_against_measurements": {"summary": "The valence offsets were compared with published measurements on 103 pairs, whatever face was measured, and the conduction offsets on 40, many of them derived from measured gaps. They were 0.91 and 0.93 eV off (root mean square). Half of the valence offsets were within 0.38 eV, but 19 missed by over 1 eV, and the worst by 3.9 eV. Sorted afterwards, those with a face that is said to be made neutral by a partly filled plane, or with a warning of a field, did no better than predicting no change, and those with a gap of over 6 eV were about 1.2 eV off. The work and the dipole are unchecked. About a fifth of the library was added after this comparison: most of its magnets, ordered alloys and semimetals, every crystal of over 24 atoms, and those with Pr, Nd or a noble gas.", "properties": {"valence offset": {"bar": "missed, with a mean error in a change of 0.92 eV, against a bar of 0.35 and 1.76 for predicting no change", "least_change_taken_as_resolved": "0.95 eV"}, "conduction offset": {"bar": "missed, with a mean error in a change of 0.70 eV, against a bar of 0.35 and 1.42 for predicting no change", "least_change_taken_as_resolved": "0.95 eV"}}}, "warnings": ["Nothing tests how far the two crystals would react in time, or whether this interface could be grown. Other faces, endings or oxygen contents can give very different values."], "caution": "Some of these results are doubtful; see the notes after them.", "substrate": {"formula": "XeF4", "space_group": "P2_1/c", "lattice_lengths_A": [4.811, 5.646, 6.76], "face": "(10-2)", "cells_in_the_ending": 1, "outer_planes_before_relaxing": "F₂, F₂ at 1.4 Å, Xe₂ at 1.9 Å, F₂ at 2.3 Å", "on_the_relaxed_bare_face": "each element's outermost atom lies at a depth of 0.0 Å for F and 1.9 Å for Xe", "hse06_gap_eV": 4.65, "r2scan_rvv10_gap_without_spin_orbit_coupling_eV": 3.49, "spin_orbit_coupling_included": true, "bare_ionisation_energy_eV": 9.92, "bare_electron_affinity_eV": 5.28}, "film": {"formula": "LaInO3", "space_group": "Pnma", "lattice_lengths_A": [5.941, 8.227, 5.723], "face": "(100)", "cells_in_the_ending": 1, "outer_planes_before_relaxing": "O₂, LaO at 0.9 Å, In₂O at 1.3 Å, La at 1.5 Å", "on_the_relaxed_bare_face": "each element's outermost atom lies at a depth of 0.0 Å for O, 0.6 Å for La and 0.9 Å for In", "note": "The lattice lengths are the unstrained crystal's, and the bare levels the strained film's.", "hse06_gap_eV": 4.35, "r2scan_rvv10_gap_without_spin_orbit_coupling_eV": 3.51, "spin_orbit_coupling_included": true, "bare_ionisation_energy_eV": 6.85, "bare_electron_affinity_eV": 2.5}, "fit": "1 cell of LaInO₃(100) on 1 of XeF₄(10-2), with [001] along [010], in 46.2 Å² and 130 atoms; the film is strained by −0.5% and −1.4% in the plane and +1.0% along its normal", "values": {"valence_offset_eV": 1.25, "conduction_offset_eV": 0.96, "work_of_separation_J_per_m2": 1.65, "shortest_distance_across_A": 1.97, "interface_dipole_eV": -1.82, "alignment": "staggered (type II), with the lower conduction edge in XeF₄ and the higher valence edge in LaInO₃"}, "standard_errors": {}, "definitions": {"valence_offset_eV": "The film's valence edge less the substrate's.", "conduction_offset_eV": "The film's conduction edge less the substrate's.", "work_of_separation_J_per_m2": "The energy to part the interface into two relaxed slabs, with the film still strained.", "shortest_distance_across_A": "The shortest distance between an atom of the substrate and one of the film.", "interface_dipole_eV": "How far joining raises the film's levels against the substrate's, from where a common vacuum level puts them."}, "search": ["the learned potential PET-MAD, with D3's dispersion, relaxed 32 placings, and has a work of separation of 2.27 J/m² for this one", "XeF₄ ends, before relaxing and in one cell of its face, in F₂, F₂ at 1.4 Å, Xe₂ at 1.9 Å, F₂ at 2.3 Å", "LaInO₃ ends, before relaxing and in one cell of its face, in O₂, LaO at 0.9 Å, In₂O at 1.3 Å, La at 1.5 Å"], "other_endings": [], "bonding": "shortest distance across 1.97 Å (O–Xe, the film's atom first); contacts within 1.17 times their covalent radii and 0.7 Å of both atoms' shortest: O–Xe 2.2 per nm² at 1.97 Å, La–F 15.2 per nm² at 2.15–2.66 Å, In–F 4.3 per nm² at 2.16 Å", "structure": {"cell_A": [[5.646, 0.0, 0.0], [0.0, 8.183, 0.0], [0.0, 0.0, 56.0]], "symbols": "F F F F Xe Xe F F F F F F F F Xe Xe F F F F F F F F Xe Xe F F F F F F F F Xe Xe F F F F F F F F Xe Xe F F F F F F F F Xe Xe F F F F O O La O In In O La O O O O La O In In O La O O O O La O In In O La O O O O La O In In O La O O O O La O In In O La O O O O La O In In O La O O O O La O In In O La O O", "substrate_atoms": 60, "positions_from_the_learned_potential_A": [[2.79, 3.12, 7.06], [5.57, 7.16, 7.04], [4.87, 4.94, 8.57], [3.55, 0.88, 8.53], [2.78, 2.65, 8.96], [5.63, 6.73, 8.95], [0.73, 0.34, 9.31], [2.03, 4.43, 9.37], [2.9, 6.92, 10.47], [5.54, 2.8, 10.46], [2.75, 2.18, 10.89], [0.06, 6.29, 10.88], [4.85, 0.58, 12.0], [3.62, 4.68, 11.98], [2.81, 6.43, 12.4], [5.65, 2.34, 12.4], [0.8, 4.1, 12.79], [2.0, 0.0, 12.8], [2.94, 2.45, 13.89], [5.53, 6.54, 13.89], [2.71, 5.93, 14.31], [0.11, 1.84, 14.31], [4.75, 4.24, 15.29], [3.72, 0.15, 15.29], [2.82, 1.84, 15.76], [0.0, 5.93, 15.76], [0.89, 7.62, 16.23], [1.93, 3.53, 16.23], [2.94, 5.93, 17.21], [5.53, 1.84, 17.21], [2.71, 1.23, 17.64], [0.11, 5.32, 17.64], [4.75, 7.72, 18.62], [3.72, 3.62, 18.62], [2.82, 5.32, 19.09], [0.0, 1.23, 19.09], [0.89, 2.92, 19.56], [1.93, 7.01, 19.56], [2.94, 1.22, 20.54], [5.53, 5.31, 20.54], [2.71, 4.71, 20.96], [0.11, 0.62, 20.96], [4.74, 3.05, 21.99], [3.66, 7.22, 22.17], [2.78, 0.8, 22.46], [5.56, 4.8, 22.45], [0.81, 6.53, 22.83], [1.93, 2.54, 22.82], [2.64, 4.77, 24.92], [5.47, 0.93, 24.2], [2.67, 0.34, 24.37], [5.51, 4.37, 24.37], [0.02, 6.14, 26.92], [3.14, 2.24, 26.36], [3.11, 4.16, 26.79], [5.56, 7.71, 25.59], [0.25, 2.23, 26.94], [3.06, 6.08, 27.36], [0.83, 4.36, 28.61], [1.02, 8.0, 28.56], [0.28, 4.2, 48.96], [0.27, 8.0, 48.96], [5.14, 2.01, 48.35], [2.84, 6.1, 48.36], [2.12, 8.04, 48.0], [2.12, 4.16, 48.0], [1.8, 2.0, 47.93], [5.1, 6.1, 47.86], [3.89, 3.56, 46.92], [3.89, 0.45, 46.93], [1.16, 4.48, 46.13], [1.16, 7.71, 46.14], [2.32, 2.01, 45.45], [4.38, 6.1, 45.4], [5.0, 8.13, 45.09], [5.0, 4.07, 45.09], [5.62, 2.01, 44.88], [2.1, 6.1, 44.69], [3.28, 3.57, 43.89], [3.28, 0.44, 43.89], [0.46, 4.53, 43.25], [0.46, 7.67, 43.25], [4.92, 2.01, 42.41], [2.83, 6.1, 42.34], [2.19, 8.14, 42.07], [2.19, 4.05, 42.07], [1.56, 2.01, 41.79], [5.11, 6.1, 41.73], [3.93, 3.57, 40.89], [3.93, 0.44, 40.89], [1.11, 4.53, 40.25], [1.11, 7.67, 40.25], [2.29, 2.01, 39.41], [4.38, 6.1, 39.34], [5.02, 8.14, 39.07], [5.02, 4.05, 39.07], [0.01, 2.01, 38.79], [2.1, 6.1, 38.73], [3.28, 3.57, 37.89], [3.28, 0.44, 37.89], [0.46, 4.53, 37.25], [0.46, 7.67, 37.25], [4.92, 2.01, 36.41], [2.83, 6.1, 36.34], [2.19, 8.14, 36.07], [2.19, 4.05, 36.07], [1.56, 2.01, 35.79], [5.11, 6.1, 35.73], [3.93, 3.57, 34.89], [3.93, 0.44, 34.89], [1.03, 4.58, 34.36], [1.04, 7.63, 34.37], [2.27, 1.99, 33.34], [4.43, 6.11, 33.44], [5.06, 8.16, 32.98], [5.02, 4.04, 32.99], [5.63, 2.01, 32.94], [2.13, 6.11, 32.78], [3.1, 3.8, 32.17], [3.14, 0.17, 32.18], [0.38, 4.68, 31.24], [0.56, 7.54, 31.28], [5.41, 1.94, 29.02], [2.91, 6.03, 30.37], [2.37, 8.18, 30.21], [2.2, 4.05, 30.28], [1.78, 2.03, 30.22], [5.12, 6.25, 29.47], [3.69, 3.81, 28.61], [4.08, 0.12, 29.08]], "relaxed_positions_A": [[2.79, 3.12, 7.06], [5.57, 7.16, 7.04], [4.87, 4.94, 8.57], [3.55, 0.88, 8.53], [2.78, 2.65, 8.96], [5.63, 6.73, 8.95], [0.73, 0.34, 9.31], [2.03, 4.43, 9.37], [2.9, 6.92, 10.47], [5.54, 2.8, 10.46], [2.75, 2.18, 10.89], [0.06, 6.29, 10.88], [4.85, 0.58, 12.0], [3.62, 4.68, 11.98], [2.81, 6.43, 12.4], [5.65, 2.34, 12.4], [0.8, 4.1, 12.79], [2.0, 0.0, 12.8], [2.94, 2.45, 13.89], [5.53, 6.54, 13.89], [2.71, 5.93, 14.31], [0.11, 1.84, 14.31], [4.75, 4.24, 15.29], [3.72, 0.15, 15.29], [2.82, 1.84, 15.76], [0.0, 5.93, 15.76], [0.89, 7.62, 16.23], [1.93, 3.53, 16.23], [2.94, 5.93, 17.21], [5.53, 1.84, 17.21], [2.71, 1.23, 17.64], [0.11, 5.32, 17.64], [4.75, 7.72, 18.62], [3.72, 3.62, 18.62], [2.82, 5.32, 19.09], [0.0, 1.23, 19.09], [0.89, 2.92, 19.56], [1.93, 7.01, 19.56], [2.94, 1.22, 20.54], [5.53, 5.31, 20.54], [2.71, 4.71, 20.96], [0.11, 0.62, 20.96], [4.72, 3.04, 21.96], [3.67, 7.18, 22.08], [2.8, 0.72, 22.44], [5.58, 4.74, 22.42], [0.84, 6.44, 22.81], [1.95, 2.44, 22.83], [2.7, 4.77, 24.63], [5.52, 0.79, 23.99], [2.68, 0.22, 24.33], [5.56, 4.25, 24.32], [-0.25, 6.2, 26.91], [3.83, 2.32, 26.3], [3.19, 4.24, 26.53], [5.49, 7.65, 25.43], [1.07, 2.13, 26.5], [2.72, 6.08, 26.98], [0.85, 4.41, 28.48], [1.11, 8.01, 28.42], [0.35, 4.33, 48.85], [0.35, 8.14, 48.85], [5.22, 2.14, 48.24], [2.92, 6.23, 48.25], [2.19, 8.17, 47.88], [2.2, 4.29, 47.88], [1.87, 2.14, 47.82], [5.18, 6.23, 47.75], [3.97, 3.7, 46.81], [3.97, 0.59, 46.81], [1.23, 4.61, 46.02], [1.23, 7.85, 46.03], [2.4, 2.14, 45.34], [4.46, 6.23, 45.29], [5.07, 8.26, 44.98], [5.07, 4.21, 44.98], [5.69, 2.14, 44.77], [2.18, 6.23, 44.58], [3.36, 3.71, 43.78], [3.35, 0.57, 43.78], [0.53, 4.67, 43.14], [0.53, 7.8, 43.14], [5.0, 2.14, 42.3], [2.91, 6.23, 42.23], [2.27, 8.28, 41.96], [2.27, 4.19, 41.96], [1.63, 2.14, 41.68], [5.19, 6.23, 41.62], [4.01, 3.71, 40.78], [4.01, 0.57, 40.78], [1.18, 4.67, 40.14], [1.18, 7.8, 40.14], [2.36, 2.14, 39.3], [4.46, 6.23, 39.23], [5.09, 8.28, 38.96], [5.09, 4.19, 38.96], [0.09, 2.14, 38.68], [2.18, 6.23, 38.61], [3.36, 3.71, 37.78], [3.35, 0.57, 37.78], [0.53, 4.67, 37.14], [0.53, 7.8, 37.14], [5.0, 2.14, 36.3], [2.91, 6.23, 36.23], [2.27, 8.28, 35.96], [2.27, 4.19, 35.96], [1.63, 2.14, 35.68], [5.19, 6.23, 35.61], [4.01, 3.71, 34.78], [4.01, 0.57, 34.78], [1.14, 4.67, 34.19], [1.13, 7.8, 34.2], [2.37, 2.14, 33.3], [4.53, 6.23, 33.27], [5.12, 8.3, 32.87], [5.11, 4.17, 32.86], [5.7, 2.15, 32.92], [2.2, 6.24, 32.64], [3.21, 3.9, 31.96], [3.21, 0.35, 32.04], [0.56, 4.86, 31.18], [0.67, 7.65, 31.19], [5.55, 2.04, 28.31], [2.95, 6.19, 30.22], [2.43, 8.38, 30.08], [2.29, 4.12, 30.08], [1.66, 2.15, 29.94], [5.19, 6.35, 29.41], [3.75, 4.04, 28.41], [4.19, 0.3, 29.03]], "largest_force_eV_per_A": 0.147}, "notes_on_the_results": {"warnings": ["The joined cell has next to no gap in r²SCAN, so the offsets depend on how the states there are filled.", "The joined cell has rearranged, moving an atom of F in XeF₄ by 4.0 Å and an atom of La in LaInO₃ by 2.1 Å, and another search could end elsewhere.", "The crystals have begun to react or mix, and the values include that. These atoms have lost at least half of their shortest bonds to their own crystal, and are bonded to the other: 1 Xe of XeF₄ (from F to La), 1 F of XeF₄ (from Xe to La) and 2 F of XeF₄ (from Xe to In)."]}, "run_times": ["structure search with the learned potential PET-MAD and D3 (130 atoms): 699 s on 16 vCPUs (AMD EPYC).", "r²SCAN+rVV10 potentials and edges of a bulk crystal in our DFT code, 2 runs (10 to 20 atoms): 11 to 13 s each on 16 vCPUs (AMD EPYC).", "HSE06 band edges of a bulk crystal in our DFT code (10 atoms): 10 s on 16 vCPUs (AMD EPYC).", "HSE06 band edges of a bulk crystal in our DFT code (20 atoms): 16 s on 60 vCPUs (AMD EPYC).", "r²SCAN+rVV10 relaxation of a slab in our DFT code, 3 runs (60 to 130 atoms): 56 to 1,259 s each on 16 vCPUs (AMD EPYC, Intel Xeon).", "r²SCAN+rVV10 single point of a slab in our DFT code, 3 runs (60 to 130 atoms): 34 to 235 s each on 16 vCPUs (AMD EPYC, Intel Xeon)."]}